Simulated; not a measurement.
{"material": "amorphous Si₇₈Mg₁₅Y₇ oxide", "family": "silicate, aluminate and oxynitride glasses", "design": {"Al": 0, "Mg": 15, "Sr": 0, "La": 0, "Y": 7, "Sc": 0, "Ta": 0, "Ti": 0, "nitrogen": 0}, "nominal_atomic_percent": {"Si": 27.71, "Mg": 5.33, "Y": 2.49, "O": 64.48}, "method": "One small cell of this glass, which a learned potential quenched from the melt. r²SCAN in the DFT code relaxed the atoms without spin, in a cell whose volume the potential had set, and HSE06 was run on the result. A gap lies between a cell's highest filled and lowest empty levels at Γ, so tail and defect states count. The formation energy is from the elements' crystals and O₂ and N₂ molecules, with no correction. The quench is many orders of magnitude faster than any real melt's, and the glass has no hydrogen or pores, so a deposited film may be denser or lighter. This composition may crystallise or unmix when it is really melted.", "check_against_measurements": "None of these values has been checked against measurements.", "atoms_in_the_cell": {"Mg": 4, "O": 51, "Si": 22, "Y": 2}, "shows_crystalline_order": false, "formation_energy_ev_per_atom": -2.968, "r2scan_gap_ev": 4.828, "hse06_gap_ev": 5.908, "relaxation": {"converged": true, "steps": 7, "energy_change_ev": -0.08, "largest_force_left_ev_per_angstrom": 0.041}, "structure_from_the_learned_potential": {"cubic_cell_side_angstrom": 10.461, "positions_angstrom": {"Mg": [[9.5, 10.263, 7.723], [1.266, 8.647, 7.721], [8.85, 6.996, 7.863], [5.96, 4.857, 8.368]], "O": [[7.501, 0.544, 7.932], [0.451, 2.109, 9.59], [4.271, 4.61, 7.4], [1.351, 0.261, 0.963], [6.035, 4.255, 4.579], [5.218, 6.846, 3.875], [0.198, 9.556, 6.25], [8.618, 6.955, 6.027], [0.567, 1.458, 5.421], [8.382, 8.76, 8.442], [8.958, 0.066, 4.528], [6.591, 9.844, 5.064], [5.319, 1.614, 4.342], [0.498, 3.867, 4.484], [2.71, 7.503, 3.795], [1.039, 8.178, 1.872], [4.363, 7.964, 6.015], [5.107, 4.805, 10.113], [9.793, 4.342, 10.066], [8.278, 1.641, 1.079], [2.876, 1.224, 9.673], [3.61, 5.022, 4.763], [0.764, 10.195, 3.441], [1.992, 5.726, 6.673], [7.076, 3.963, 1.314], [1.692, 4.513, 9.006], [7.814, 5.41, 8.56], [4.76, 4.785, 2.336], [4.481, 0.078, 6.397], [7.107, 10.003, 10.367], [3.069, 8.898, 8.064], [2.393, 3.197, 6.217], [7.181, 10.179, 2.536], [8.44, 2.824, 8.305], [9.434, 9.756, 1.323], [2.46, 2.226, 3.732], [0.97, 5.671, 2.651], [0.597, 10.114, 8.898], [9.631, 3.635, 2.187], [10.088, 4.65, 7.486], [1.855, 3.423, 0.847], [4.322, 9.536, 3.909], [8.165, 8.095, 3.711], [7.144, 2.38, 6.071], [5.7, 9.031, 8.209], [0.173, 7.522, 4.324], [0.394, 6.962, 8.323], [9.03, 5.574, 3.762], [7.642, 2.54, 3.486], [5.84, 2.731, 8.367], [4.743, 2.619, 0.856]], "Si": [[5.142, 0.093, 4.912], [0.952, 5.523, 7.88], [0.474, 9.687, 1.914], [7.989, 0.05, 1.175], [0.8, 3.616, 10.131], [1.259, 7.191, 3.169], [4.366, 9.097, 7.229], [7.745, 9.619, 3.96], [3.153, 4.654, 6.26], [6.528, 2.712, 4.622], [8.158, 2.968, 2.011], [10.284, 4.667, 3.269], [5.468, 4.073, 1.047], [7.077, 9.622, 8.778], [1.511, 2.678, 4.924], [4.138, 7.961, 4.399], [9.073, 7.011, 4.546], [4.945, 5.238, 3.874], [8.977, 4.292, 8.639], [0.072, 0.005, 4.92], [7.135, 2.127, 7.666], [1.343, 0.742, 9.783]], "Y": [[2.956, 1.829, 1.783], [3.809, 3.134, 9.169]]}}, "structure_relaxed_by_dft": {"cubic_cell_side_angstrom": 10.461, "positions_angstrom": {"Mg": [[9.537, 10.265, 7.703], [1.328, 8.646, 7.752], [8.904, 7.009, 7.855], [5.973, 4.915, 8.349]], "O": [[7.523, 0.542, 7.903], [0.448, 2.089, 9.587], [4.296, 4.577, 7.36], [1.348, 0.26, 0.973], [6.023, 4.26, 4.557], [5.189, 6.85, 3.902], [0.247, 9.544, 6.256], [8.552, 7.0, 6.037], [0.534, 1.451, 5.429], [8.432, 8.775, 8.444], [8.958, 0.005, 4.541], [6.587, 9.819, 5.055], [5.301, 1.607, 4.37], [0.478, 3.865, 4.488], [2.667, 7.498, 3.861], [1.04, 8.18, 1.888], [4.334, 7.978, 6.055], [5.109, 4.823, 10.087], [9.81, 4.343, 10.015], [8.278, 1.648, 1.082], [2.874, 1.234, 9.713], [3.59, 4.987, 4.727], [0.769, 10.188, 3.454], [2.031, 5.729, 6.667], [7.062, 3.969, 1.304], [1.715, 4.473, 8.975], [7.837, 5.411, 8.53], [4.766, 4.814, 2.313], [4.529, 0.08, 6.443], [7.135, 10.029, 10.353], [3.118, 8.946, 8.153], [2.385, 3.178, 6.194], [7.166, 10.191, 2.534], [8.491, 2.815, 8.251], [9.43, 9.764, 1.358], [2.419, 2.203, 3.716], [0.93, 5.686, 2.682], [0.608, 10.103, 8.904], [9.603, 3.644, 2.198], [10.102, 4.692, 7.45], [1.825, 3.445, 0.852], [4.29, 9.534, 3.963], [8.124, 8.064, 3.672], [7.138, 2.393, 6.059], [5.752, 8.996, 8.216], [0.115, 7.527, 4.326], [0.441, 6.968, 8.307], [8.991, 5.555, 3.813], [7.606, 2.517, 3.464], [5.887, 2.731, 8.383], [4.728, 2.653, 0.838]], "Si": [[5.147, 0.084, 4.942], [0.983, 5.522, 7.87], [0.479, 9.691, 1.93], [7.993, 0.056, 1.184], [0.801, 3.6, 10.106], [1.223, 7.203, 3.195], [4.391, 9.105, 7.277], [7.733, 9.593, 3.943], [3.155, 4.628, 6.237], [6.504, 2.713, 4.614], [8.136, 2.978, 2.004], [10.246, 4.678, 3.287], [5.459, 4.1, 1.023], [7.122, 9.624, 8.771], [1.481, 2.664, 4.912], [4.106, 7.956, 4.442], [9.022, 7.013, 4.556], [4.927, 5.242, 3.856], [8.999, 4.298, 8.588], [0.074, 10.44, 4.923], [7.158, 2.126, 7.653], [1.346, 0.732, 9.789]], "Y": [[2.933, 1.843, 1.75], [3.848, 3.117, 9.152]]}}, "run_times": ["a learned potential's quench at 7 K/ps in LAMMPS, 4 melts to a run, 4 runs (400 to 402 atoms): 3,198 to 3,326 s each on 4 vCPUs (AMD EPYC).", "a learned potential's quench of 6 small cells in LAMMPS (79 atoms): 176 s on 4 vCPUs (AMD EPYC).", "r²SCAN relaxation, 6 runs (79 to 81 atoms): 30 to 92 s each on 16 vCPUs (Intel Xeon).", "r²SCAN single point, 6 runs (79 to 81 atoms): 7 to 15 s each on 16 vCPUs (AMD EPYC, Intel Xeon).", "HSE06 single point, 6 runs (79 to 81 atoms): 22 to 43 s each on 16 vCPUs (Intel Xeon)."]}